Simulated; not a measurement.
{"material": "P2₁/c La₂SiO₅(100) on F-43m AlP(111)A", "family": "junctions of semiconductors and insulators", "design": {"substrate": "AlP", "film": "La2SiO5", "fit": 1}, "method": "One abrupt interface between two stoichiometric slabs in vacuum, at 0 K, with the film strained to the substrate. Indices are on the axes of each space group's standard setting. Each crystal was relaxed beforehand in r²SCAN+rVV10 in VASP. The learned potential PET-MAD ranked its faces and endings, and with D3 chose the arrangement, and but for magnetic metals and some other magnets set the film's thinning and inner displacements and each slab's far face, which DFT holds as they are. r²SCAN+rVV10 in our DFT code (PAW, 480 eV, dipole correction) relaxed up to 6 Å on each side of the interface, and the same atoms of each slab alone, for up to three pairs of endings. The values are those of the pair with the highest work of separation less the cost of its two cuts, which is the potential's less what the bare slabs gain in DFT. Band edges are those of the unstrained bulk crystals in HSE06, plus any spin–orbit shift from r²SCAN in VASP, lined up by the atoms' potentials in each slab's middle, and followed to the interface along any field there.", "check_against_measurements": {"summary": "The valence offsets were compared with published measurements on 103 pairs, whatever face was measured, and the conduction offsets on 40, many of them derived from measured gaps. They were 0.91 and 0.93 eV off (root mean square). Half of the valence offsets were within 0.38 eV, but 19 missed by over 1 eV, and the worst by 3.9 eV. Sorted afterwards, those with a face that is said to be made neutral by a partly filled plane, or with a warning of a field, did no better than predicting no change, and those with a gap of over 6 eV were about 1.2 eV off. The work and the dipole are unchecked. About a fifth of the library was added after this comparison: most of its magnets, ordered alloys and semimetals, every crystal of over 24 atoms, and those with Pr, Nd or a noble gas.", "properties": {"valence offset": {"bar": "missed, with a mean error in a change of 0.92 eV, against a bar of 0.35 and 1.76 for predicting no change", "least_change_taken_as_resolved": "0.95 eV"}, "conduction offset": {"bar": "missed, with a mean error in a change of 0.70 eV, against a bar of 0.35 and 1.42 for predicting no change", "least_change_taken_as_resolved": "0.95 eV"}}}, "known_limit": "Our DFT code often warns that a k-mesh, which is shifted off Γ, lacks the crystal's symmetry. For 107 bulk crystals with that warning, the HSE06 gaps were within 0.1 eV of VASP's. Its effect on the slabs is untested.", "warnings": ["AlP's bare levels, and so the dipole, are those of its partly filled plane, and may be far from a real surface's.", "Only those faces of La₂SiO₅ that have small cells were tried, so it may have one of lower energy.", "Nothing tests whether the two crystals would react, or whether this interface could be grown. Other faces, endings or oxygen contents can give very different values."], "substrate": {"formula": "AlP", "space_group": "F-43m", "lattice_lengths_A": [5.464, 5.464, 5.464], "face": "(111)A", "cells_in_the_ending": 4, "outer_planes_before_relaxing": "Al₃, P₄ at 0.8 Å", "hse06_gap_eV": 2.27, "r2scan_rvv10_gap_without_spin_orbit_coupling_eV": 1.86, "spin_orbit_coupling_included": false, "bare_ionisation_energy_eV": 5.39, "bare_electron_affinity_eV": 3.12}, "film": {"formula": "La2SiO5", "space_group": "P2_1/c", "lattice_lengths_A": [9.279, 7.502, 7.012], "face": "(100)", "cells_in_the_ending": 1, "outer_planes_before_relaxing": "La₂O₂, O₂ at 0.4 Å, Si₂O₂ at 1.0 Å, O₄ at 2.6 Å", "note": "The lattice lengths are the unstrained crystal's, and the bare levels the strained film's.", "hse06_gap_eV": 6.24, "r2scan_rvv10_gap_without_spin_orbit_coupling_eV": 5.07, "spin_orbit_coupling_included": true, "bare_ionisation_energy_eV": 5.97, "bare_electron_affinity_eV": -0.28}, "fit": "2 cells of La₂SiO₅(100) on 8 of AlP(111)A, with [010] along [10-1], in 103.4 Å² and 304 atoms; the film is strained by +3.0% and −4.6% in the plane and +1.4% along its normal", "values": {"valence_offset_eV": -2.81, "conduction_offset_eV": 1.17, "work_of_separation_J_per_m2": 1.5, "shortest_distance_across_A": 1.82, "interface_dipole_eV": -2.23, "alignment": "straddling (type I), with the lower conduction edge in AlP and the higher valence edge in AlP"}, "standard_errors": {}, "definitions": {"valence_offset_eV": "The film's valence edge less the substrate's.", "conduction_offset_eV": "The film's conduction edge less the substrate's.", "work_of_separation_J_per_m2": "The energy to part the interface into two relaxed slabs, with the film still strained.", "shortest_distance_across_A": "The shortest distance between an atom of the substrate and one of the film.", "interface_dipole_eV": "How far joining raises the film's levels against the substrate's, from where a common vacuum level puts them."}, "search": ["the learned potential PET-MAD, with D3's dispersion, relaxed 32 placings of 2 pairs of endings, and has a work of separation of 1.48 J/m² for this one", "AlP(111)A is made neutral by a partly filled outer plane, and ends, before relaxing and in 4 cells of its face, in Al₃, P₄ at 0.8 Å", "La₂SiO₅ ends, before relaxing and in one cell of its face, in La₂O₂, O₂ at 0.4 Å, Si₂O₂ at 1.0 Å, O₄ at 2.6 Å"], "other_endings": ["in the same DFT with AlP ending in P, Al₄ at 2.4 Å, which ranks 1.37 J/m² behind: valence offset +0.36 eV, conduction offset +4.33 eV, dipole −0.16 eV and work of separation 0.33 J/m² (its joined cell's furthest atom, of P, moved 2.41 Å; less sure, for a field in a slab, states deep in a bare slab's gap, a rearranged joined cell and a rearranged bare slab)"], "bonding": "shortest distance across 1.82 Å (O–Al, the film's atom first); contacts within 1.17 times their covalent radii and 0.7 Å of both atoms' shortest: O–Al 4.8 per nm² at 1.82–1.94 Å, La–P 8.7 per nm² at 2.99–3.60 Å, La–Al 1.0 per nm² at 3.24 Å", "structure": {"cell_A": [[7.727, 0.0, 0.0], [0.0, 13.383, 0.0], [0.0, 0.0, 60.48]], "symbols": "Al P P P P Al Al Al Al P P P P Al Al Al Al P P P P Al Al Al Al P P P P Al Al Al Al P P P P Al Al Al Al P P P P Al Al Al Al P P P P Al Al Al Al P P P P Al Al Al Al P P P P Al Al Al Al P P P P Al Al Al Al P P P P Al Al Al Al P P P P Al Al Al Al P P P P Al Al Al Al P P P P Al Al Al O O La La O O Si Si O O O O O O La La La La O O O O O O Si Si O O La La O O O O La La O O Si Si O O O O O O La La La La O O O O O O Si Si O O La La O O O O La La O O Si Si O O O O O O La La La La O O O O O O Si Si O O La La O O O O La La O O Si Si O O O O O O La La La La O O O O O O Si Si O O La La O O O O La La O O Si Si O O O O O O La La La La O O O O O O Si Si O O La La O O O O La La O O Si Si O O O O O O La La La La O O O O O O Si Si O O La La O O", "substrate_atoms": 112, "positions_from_the_learned_potential_A": [[5.79, 7.81, 6.72], [3.77, 2.18, 7.62], [5.79, 5.69, 7.61], [0.09, 2.18, 7.61], [1.93, 5.58, 7.45], [3.72, 6.61, 8.49], [1.93, 3.51, 8.49], [0.14, 6.61, 8.49], [5.79, 3.35, 8.14], [5.8, 3.35, 10.61], [0.01, 6.69, 10.83], [1.93, 3.35, 10.83], [3.86, 6.69, 10.83], [1.93, 1.12, 11.56], [3.86, 4.46, 11.56], [5.8, 1.12, 11.56], [7.73, 4.46, 11.56], [0.0, 4.46, 13.92], [5.8, 1.12, 13.92], [3.86, 4.46, 13.92], [1.93, 1.12, 13.92], [3.86, 2.23, 14.71], [5.8, 5.58, 14.71], [0.0, 2.23, 14.71], [1.93, 5.58, 14.71], [1.93, 5.58, 17.08], [0.0, 2.23, 17.08], [5.8, 5.58, 17.08], [3.86, 2.23, 17.08], [5.8, 3.35, 17.86], [0.0, 6.69, 17.86], [1.93, 3.35, 17.86], [3.86, 6.69, 17.86], [3.86, 6.69, 20.23], [1.93, 3.35, 20.23], [0.0, 6.69, 20.23], [5.8, 3.35, 20.23], [0.0, 4.46, 21.02], [5.8, 1.12, 21.02], [3.86, 4.46, 21.02], [1.93, 1.12, 21.02], [1.95, 1.12, 23.39], [3.76, 4.46, 23.39], [5.75, 1.12, 23.35], [7.7, 4.48, 23.37], [1.85, 5.61, 24.3], [7.7, 2.22, 24.06], [5.71, 5.53, 24.15], [3.86, 2.26, 24.22], [3.87, 2.28, 26.66], [5.31, 5.6, 26.41], [7.64, 1.97, 26.35], [1.63, 5.63, 26.71], [1.59, 3.32, 26.99], [7.12, 6.69, 27.24], [6.2, 3.59, 27.07], [1.93, 1.12, 6.72], [7.63, 8.87, 7.62], [1.93, 12.38, 7.61], [3.95, 8.87, 7.61], [5.79, 12.27, 7.45], [7.58, 13.3, 8.49], [5.79, 10.21, 8.49], [4.01, 13.3, 8.49], [1.93, 10.04, 8.14], [1.93, 10.04, 10.61], [3.87, 13.38, 10.83], [5.8, 10.04, 10.83], [7.72, 13.38, 10.83], [5.8, 7.81, 11.56], [0.0, 11.15, 11.56], [1.93, 7.81, 11.56], [3.86, 11.15, 11.56], [3.86, 11.15, 13.92], [1.93, 7.81, 13.92], [0.0, 11.15, 13.92], [5.8, 7.81, 13.92], [0.0, 8.92, 14.71], [1.93, 12.27, 14.71], [3.86, 8.92, 14.71], [5.8, 12.27, 14.71], [5.8, 12.27, 17.08], [3.86, 8.92, 17.08], [1.93, 12.27, 17.08], [0.0, 8.92, 17.08], [1.93, 10.04, 17.86], [3.86, 13.38, 17.86], [5.8, 10.04, 17.86], [0.0, 13.38, 17.86], [0.0, 0.0, 20.23], [5.8, 10.04, 20.23], [3.86, 13.38, 20.23], [1.93, 10.04, 20.23], [3.86, 11.15, 21.02], [1.93, 7.81, 21.02], [0.0, 11.15, 21.02], [5.8, 7.81, 21.02], [5.8, 7.77, 23.36], [0.06, 11.16, 23.36], [2.0, 7.81, 23.41], [3.91, 11.14, 23.41], [5.86, 12.28, 24.17], [3.95, 8.92, 24.27], [1.99, 12.29, 24.19], [0.02, 8.9, 24.02], [0.07, 8.85, 26.36], [2.1, 12.29, 26.59], [4.09, 8.88, 26.74], [6.21, 12.45, 26.44], [6.15, 10.29, 27.17], [4.21, 13.32, 27.09], [2.1, 9.99, 26.47], [2.87, 3.53, 53.53], [2.44, 0.19, 53.53], [5.23, 3.67, 53.63], [0.09, 0.33, 53.63], [4.95, 1.46, 53.76], [0.37, 4.81, 53.76], [1.38, 3.76, 53.0], [3.94, 0.42, 53.0], [4.96, 5.82, 52.9], [0.35, 2.48, 52.91], [1.58, 4.08, 51.37], [3.74, 0.74, 51.37], [5.53, 3.61, 51.36], [7.51, 0.26, 51.36], [5.55, 5.92, 50.46], [7.49, 2.58, 50.46], [3.56, 2.85, 50.21], [1.75, 6.2, 50.22], [3.62, 5.08, 49.34], [1.69, 1.72, 49.33], [7.4, 4.74, 49.2], [5.64, 1.4, 49.2], [4.03, 2.79, 47.76], [1.29, 6.12, 47.76], [0.14, 4.96, 47.66], [5.17, 1.62, 47.65], [4.32, 0.38, 47.02], [0.99, 3.71, 47.03], [3.37, 4.88, 46.86], [1.95, 1.52, 46.86], [6.64, 5.26, 46.67], [6.41, 1.87, 46.66], [2.53, 6.36, 45.07], [2.77, 3.06, 45.08], [5.81, 0.05, 44.88], [7.22, 3.41, 44.88], [4.85, 4.55, 44.72], [0.45, 1.21, 44.71], [1.31, 6.66, 44.09], [4.0, 3.31, 44.09], [5.15, 2.14, 43.99], [0.16, 5.5, 43.98], [1.74, 0.15, 42.52], [3.56, 3.52, 42.53], [5.59, 6.55, 42.4], [7.45, 3.2, 42.4], [5.54, 2.06, 41.51], [7.49, 5.41, 41.51], [3.63, 5.69, 41.32], [1.69, 2.35, 41.32], [3.58, 1.2, 40.43], [1.73, 4.56, 40.43], [7.43, 0.91, 40.31], [5.62, 4.24, 40.3], [4.03, 5.62, 38.85], [1.29, 2.25, 38.84], [0.14, 1.1, 38.74], [5.17, 4.45, 38.74], [4.32, 3.21, 38.11], [0.99, 6.54, 38.12], [3.37, 1.02, 37.95], [1.95, 4.35, 37.95], [6.64, 1.39, 37.76], [6.41, 4.7, 37.75], [2.53, 2.5, 36.16], [2.77, 5.89, 36.17], [5.81, 2.88, 35.97], [7.22, 6.23, 35.97], [4.85, 0.68, 35.81], [0.45, 4.04, 35.8], [1.31, 2.79, 35.17], [4.0, 6.14, 35.18], [5.15, 4.97, 35.07], [0.16, 1.63, 35.07], [1.72, 3.03, 33.61], [3.58, 6.36, 33.62], [5.58, 2.72, 33.44], [7.47, 6.02, 33.5], [5.58, 4.92, 32.61], [7.41, 1.56, 32.51], [3.55, 1.85, 32.4], [1.67, 5.21, 32.37], [3.59, 4.14, 31.56], [1.64, 0.77, 31.44], [7.55, 3.68, 31.24], [5.29, 0.21, 31.47], [4.26, 2.03, 30.06], [1.18, 5.32, 29.88], [0.22, 4.01, 29.68], [5.19, 0.73, 29.93], [4.24, 6.23, 29.48], [1.35, 3.04, 28.9], [3.73, 4.07, 29.18], [1.03, 0.58, 28.83], [6.57, 4.01, 28.81], [6.71, 1.03, 29.54], [2.87, 10.22, 53.53], [2.44, 6.88, 53.53], [5.23, 10.36, 53.63], [0.09, 7.02, 53.63], [4.95, 8.15, 53.76], [0.37, 11.5, 53.76], [1.38, 10.46, 53.0], [3.94, 7.11, 53.0], [4.96, 12.51, 52.9], [0.35, 9.17, 52.91], [1.58, 10.77, 51.37], [3.74, 7.43, 51.37], [5.53, 10.3, 51.36], [7.51, 6.96, 51.36], [5.55, 12.62, 50.46], [7.49, 9.27, 50.46], [3.56, 9.54, 50.21], [1.75, 12.89, 50.22], [3.62, 11.77, 49.34], [1.69, 8.42, 49.33], [7.4, 11.43, 49.2], [5.64, 8.09, 49.2], [4.03, 9.48, 47.76], [1.29, 12.81, 47.76], [0.14, 11.65, 47.66], [5.17, 8.31, 47.65], [4.32, 7.08, 47.02], [0.99, 10.4, 47.03], [3.37, 11.57, 46.86], [1.95, 8.22, 46.86], [6.64, 11.95, 46.67], [6.41, 8.56, 46.66], [2.53, 13.05, 45.07], [2.77, 9.75, 45.08], [5.81, 6.74, 44.88], [7.22, 10.1, 44.88], [4.85, 11.24, 44.72], [0.45, 7.91, 44.71], [1.31, 13.35, 44.09], [4.0, 10.0, 44.09], [5.15, 8.83, 43.99], [0.16, 12.19, 43.98], [1.74, 6.85, 42.52], [3.56, 10.21, 42.53], [5.59, 13.24, 42.4], [7.45, 9.89, 42.4], [5.54, 8.76, 41.51], [7.49, 12.1, 41.51], [3.63, 12.38, 41.32], [1.69, 9.04, 41.32], [3.58, 7.89, 40.43], [1.73, 11.25, 40.43], [7.43, 7.6, 40.31], [5.62, 10.93, 40.3], [4.03, 12.31, 38.85], [1.29, 8.95, 38.84], [0.14, 7.79, 38.74], [5.17, 11.14, 38.74], [4.32, 9.9, 38.11], [0.99, 13.23, 38.12], [3.37, 7.71, 37.95], [1.95, 11.04, 37.95], [6.64, 8.08, 37.76], [6.41, 11.39, 37.75], [2.53, 9.19, 36.16], [2.77, 12.58, 36.17], [5.81, 9.57, 35.97], [7.22, 12.92, 35.97], [4.85, 7.37, 35.81], [0.45, 10.73, 35.8], [1.31, 9.49, 35.17], [4.0, 12.83, 35.18], [5.15, 11.66, 35.07], [0.16, 8.33, 35.07], [1.78, 9.71, 33.63], [3.52, 13.03, 33.64], [5.62, 9.36, 33.51], [7.44, 12.75, 33.46], [5.58, 11.57, 32.66], [7.56, 8.26, 32.62], [3.7, 8.52, 32.43], [1.65, 11.94, 32.39], [3.59, 10.82, 31.53], [1.83, 7.46, 31.51], [7.49, 10.38, 31.37], [5.77, 7.14, 31.41], [4.37, 8.67, 29.92], [1.14, 11.9, 29.88], [0.2, 10.55, 29.8], [5.36, 7.35, 29.83], [4.32, 13.1, 28.95], [1.38, 9.54, 29.3], [3.58, 10.79, 29.26], [2.11, 7.36, 29.09], [6.55, 10.53, 28.93], [6.7, 7.29, 28.91]], "relaxed_positions_A": [[5.79, 7.81, 6.72], [3.77, 2.18, 7.62], [5.79, 5.69, 7.61], [0.09, 2.18, 7.61], [1.93, 5.58, 7.45], [3.72, 6.61, 8.49], [1.93, 3.51, 8.49], [0.14, 6.61, 8.49], [5.79, 3.35, 8.14], [5.8, 3.35, 10.61], [0.01, 6.69, 10.83], [1.93, 3.35, 10.83], [3.86, 6.69, 10.83], [1.93, 1.12, 11.56], [3.86, 4.46, 11.56], [5.8, 1.12, 11.56], [7.73, 4.46, 11.56], [0.0, 4.46, 13.92], [5.8, 1.12, 13.92], [3.86, 4.46, 13.92], [1.93, 1.12, 13.92], [3.86, 2.23, 14.71], [5.8, 5.58, 14.71], [0.0, 2.23, 14.71], [1.93, 5.58, 14.71], [1.93, 5.58, 17.08], [0.0, 2.23, 17.08], [5.8, 5.58, 17.08], [3.86, 2.23, 17.08], [5.8, 3.35, 17.86], [0.0, 6.69, 17.86], [1.93, 3.35, 17.86], [3.86, 6.69, 17.86], [3.86, 6.69, 20.23], [1.93, 3.35, 20.23], [0.0, 6.69, 20.23], [5.8, 3.35, 20.23], [0.0, 4.46, 21.02], [5.8, 1.12, 21.02], [3.86, 4.46, 21.02], [1.93, 1.12, 21.02], [1.95, 1.12, 23.39], [3.76, 4.47, 23.4], [5.75, 1.12, 23.35], [7.7, 4.48, 23.38], [1.85, 5.61, 24.32], [7.7, 2.22, 24.08], [5.71, 5.53, 24.17], [3.86, 2.26, 24.23], [3.87, 2.28, 26.67], [5.26, 5.6, 26.44], [7.63, 1.95, 26.37], [1.6, 5.62, 26.73], [1.58, 3.31, 26.99], [7.08, 6.69, 27.26], [6.19, 3.59, 27.07], [1.93, 1.12, 6.72], [7.63, 8.87, 7.62], [1.93, 12.38, 7.61], [3.95, 8.87, 7.61], [5.79, 12.27, 7.45], [7.58, 13.3, 8.49], [5.79, 10.21, 8.49], [4.01, 13.3, 8.49], [1.93, 10.04, 8.14], [1.93, 10.04, 10.61], [3.87, 13.38, 10.83], [5.8, 10.04, 10.83], [7.72, 13.38, 10.83], [5.8, 7.81, 11.56], [0.0, 11.15, 11.56], [1.93, 7.81, 11.56], [3.86, 11.15, 11.56], [3.86, 11.15, 13.92], [1.93, 7.81, 13.92], [0.0, 11.15, 13.92], [5.8, 7.81, 13.92], [0.0, 8.92, 14.71], [1.93, 12.27, 14.71], [3.86, 8.92, 14.71], [5.8, 12.27, 14.71], [5.8, 12.27, 17.08], [3.86, 8.92, 17.08], [1.93, 12.27, 17.08], [0.0, 8.92, 17.08], [1.93, 10.04, 17.86], [3.86, 13.38, 17.86], [5.8, 10.04, 17.86], [0.0, 13.38, 17.86], [0.0, 0.0, 20.23], [5.8, 10.04, 20.23], [3.86, 13.38, 20.23], [1.93, 10.04, 20.23], [3.86, 11.15, 21.02], [1.93, 7.81, 21.02], [0.0, 11.15, 21.02], [5.8, 7.81, 21.02], [5.79, 7.77, 23.37], [0.06, 11.16, 23.37], [2.0, 7.81, 23.42], [3.91, 11.14, 23.41], [5.86, 12.28, 24.18], [3.94, 8.93, 24.29], [2.0, 12.29, 24.21], [0.01, 8.89, 24.02], [0.05, 8.83, 26.37], [2.11, 12.3, 26.63], [4.07, 8.9, 26.76], [6.24, 12.46, 26.45], [6.15, 10.3, 27.18], [4.24, 13.33, 27.11], [2.05, 10.0, 26.57], [2.88, 3.54, 53.57], [2.44, 0.2, 53.56], [5.23, 3.68, 53.66], [0.09, 0.34, 53.66], [4.95, 1.46, 53.79], [0.37, 4.82, 53.79], [1.38, 3.77, 53.03], [3.94, 0.43, 53.03], [4.96, 5.82, 52.94], [0.35, 2.48, 52.94], [1.58, 4.09, 51.4], [3.75, 0.75, 51.4], [5.53, 3.62, 51.39], [7.51, 0.27, 51.39], [5.55, 5.93, 50.49], [7.49, 2.59, 50.49], [3.56, 2.86, 50.25], [1.75, 6.21, 50.25], [3.62, 5.09, 49.37], [1.7, 1.73, 49.36], [7.4, 4.75, 49.24], [5.64, 1.41, 49.23], [4.03, 2.8, 47.79], [1.29, 6.13, 47.79], [0.14, 4.97, 47.69], [5.18, 1.63, 47.68], [4.32, 0.39, 47.05], [1.0, 3.72, 47.06], [3.37, 4.89, 46.89], [1.95, 1.53, 46.89], [6.64, 5.26, 46.7], [6.41, 1.88, 46.69], [2.53, 6.37, 45.11], [2.77, 3.07, 45.11], [5.81, 0.06, 44.92], [7.23, 3.41, 44.92], [4.86, 4.55, 44.76], [0.45, 1.22, 44.74], [1.31, 6.67, 44.12], [4.0, 3.32, 44.12], [5.15, 2.15, 44.02], [0.16, 5.51, 44.02], [1.74, 0.16, 42.55], [3.56, 3.53, 42.56], [5.59, 6.56, 42.43], [7.45, 3.21, 42.44], [5.55, 2.07, 41.55], [7.49, 5.42, 41.54], [3.63, 5.7, 41.35], [1.69, 2.36, 41.35], [3.58, 1.21, 40.47], [1.73, 4.57, 40.46], [7.43, 0.92, 40.35], [5.62, 4.25, 40.33], [4.03, 5.62, 38.88], [1.29, 2.26, 38.88], [0.14, 1.1, 38.78], [5.18, 4.46, 38.77], [4.32, 3.22, 38.14], [1.0, 6.55, 38.15], [3.37, 1.03, 37.98], [1.95, 4.36, 37.98], [6.64, 1.4, 37.79], [6.41, 4.7, 37.78], [2.53, 2.51, 36.19], [2.77, 5.89, 36.2], [5.81, 2.88, 36.0], [7.23, 6.24, 36.0], [4.86, 0.69, 35.84], [0.45, 4.05, 35.83], [1.31, 2.8, 35.21], [4.0, 6.14, 35.21], [5.15, 4.98, 35.11], [0.16, 1.64, 35.1], [1.73, 3.04, 33.64], [3.58, 6.37, 33.64], [5.57, 2.72, 33.46], [7.49, 6.03, 33.53], [5.58, 4.94, 32.64], [7.42, 1.57, 32.53], [3.55, 1.85, 32.43], [1.68, 5.2, 32.38], [3.6, 4.14, 31.58], [1.64, 0.77, 31.49], [7.54, 3.69, 31.25], [5.29, 0.22, 31.5], [4.24, 2.03, 30.07], [1.19, 5.32, 29.91], [0.21, 4.02, 29.7], [5.21, 0.75, 29.95], [4.23, 6.24, 29.52], [1.34, 3.05, 28.91], [3.73, 4.08, 29.18], [1.06, 0.6, 28.88], [6.57, 4.04, 28.82], [6.74, 1.07, 29.6], [2.88, 10.23, 53.57], [2.44, 6.89, 53.56], [5.23, 10.37, 53.66], [0.09, 7.03, 53.66], [4.95, 8.16, 53.79], [0.37, 11.51, 53.79], [1.38, 10.46, 53.03], [3.94, 7.12, 53.03], [4.96, 12.52, 52.94], [0.35, 9.17, 52.94], [1.58, 10.78, 51.4], [3.75, 7.44, 51.4], [5.53, 10.31, 51.39], [7.51, 6.96, 51.39], [5.55, 12.62, 50.49], [7.49, 9.28, 50.49], [3.56, 9.55, 50.25], [1.75, 12.9, 50.25], [3.62, 11.78, 49.37], [1.7, 8.42, 49.36], [7.4, 11.44, 49.24], [5.64, 8.1, 49.23], [4.03, 9.49, 47.79], [1.29, 12.82, 47.79], [0.14, 11.66, 47.69], [5.18, 8.32, 47.68], [4.32, 7.08, 47.05], [1.0, 10.41, 47.06], [3.37, 11.58, 46.89], [1.95, 8.22, 46.89], [6.64, 11.96, 46.7], [6.41, 8.57, 46.69], [2.53, 13.06, 45.11], [2.77, 9.76, 45.11], [5.81, 6.75, 44.92], [7.23, 10.11, 44.92], [4.86, 11.25, 44.76], [0.45, 7.91, 44.74], [1.31, 13.36, 44.12], [4.0, 10.01, 44.12], [5.15, 8.84, 44.02], [0.16, 12.2, 44.02], [1.74, 6.85, 42.55], [3.56, 10.22, 42.56], [5.59, 13.25, 42.43], [7.45, 9.9, 42.44], [5.55, 8.76, 41.55], [7.49, 12.11, 41.54], [3.63, 12.39, 41.35], [1.69, 9.05, 41.35], [3.58, 7.9, 40.47], [1.73, 11.26, 40.46], [7.43, 7.61, 40.35], [5.62, 10.94, 40.33], [4.03, 12.32, 38.88], [1.29, 8.95, 38.88], [0.14, 7.8, 38.78], [5.18, 11.15, 38.77], [4.32, 9.91, 38.14], [1.0, 13.24, 38.15], [3.37, 7.72, 37.98], [1.95, 11.05, 37.98], [6.64, 8.09, 37.79], [6.41, 11.39, 37.78], [2.53, 9.2, 36.19], [2.77, 12.59, 36.2], [5.81, 9.58, 36.0], [7.23, 12.93, 36.0], [4.86, 7.38, 35.84], [0.45, 10.74, 35.83], [1.31, 9.49, 35.21], [4.0, 12.84, 35.21], [5.15, 11.67, 35.11], [0.16, 8.33, 35.1], [1.79, 9.72, 33.65], [3.52, 13.04, 33.67], [5.61, 9.36, 33.54], [7.46, 12.75, 33.49], [5.59, 11.58, 32.7], [7.56, 8.27, 32.65], [3.7, 8.53, 32.43], [1.66, 11.93, 32.4], [3.61, 10.82, 31.55], [1.81, 7.48, 31.54], [7.48, 10.37, 31.38], [5.78, 7.14, 31.44], [4.37, 8.68, 29.95], [1.13, 11.91, 29.92], [0.19, 10.56, 29.81], [5.36, 7.36, 29.86], [4.37, 13.11, 28.96], [1.37, 9.56, 29.26], [3.62, 10.81, 29.28], [2.08, 7.37, 29.11], [6.54, 10.55, 28.94], [6.69, 7.29, 28.93]], "largest_force_eV_per_A": 0.07}, "run_times": ["structure search with the learned potential PET-MAD and D3 (304 atoms): 1,286 s on 16 vCPUs (AMD EPYC).", "r²SCAN+rVV10 potentials and edges of a bulk crystal in our DFT code, 2 runs (2 to 32 atoms): 12 to 19 s each on 16 vCPUs (AMD EPYC, Intel Xeon).", "HSE06 band edges of a bulk crystal in our DFT code (2 atoms): 4 s on 16 vCPUs (AMD EPYC).", "HSE06 band edges of a bulk crystal in our DFT code (32 atoms): 12 s on 60 vCPUs (AMD EPYC).", "r²SCAN+rVV10 relaxation of a slab in our DFT code, 5 runs (112 to 304 atoms): 57 to 2,899 s each on 16 vCPUs (AMD EPYC, Intel Xeon).", "r²SCAN+rVV10 single point of a slab in our DFT code, 2 runs (304 atoms): 292 to 328 s each on 60 vCPUs (AMD EPYC).", "r²SCAN+rVV10 single point of a slab in our DFT code, 3 runs (112 to 192 atoms): 33 to 287 s each on 16 vCPUs (AMD EPYC, Intel Xeon)."]}